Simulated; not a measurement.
{"material": "P6₃/mmc Hf(10-10) on C2/m As₂Te₃(100)", "family": "metals on semiconductors and insulators", "design": {"substrate": "As2Te3", "film": "Hf", "fit": 1}, "method": "One abrupt interface between two stoichiometric slabs in vacuum, at 0 K, with the film strained to the substrate. Indices are on the axes of each space group's standard setting. Each crystal was relaxed beforehand in r²SCAN+rVV10 in VASP. The learned potential PET-MAD ranked its faces and endings, and with D3 chose the arrangement, and but for magnetic metals and some other magnets set the film's thinning and inner displacements and each slab's far face, which DFT holds as they are. r²SCAN+rVV10 in our DFT code (PAW, 480 eV, dipole correction) relaxed up to 6 Å on each side of the interface, and the same atoms of each slab alone, for up to three pairs of endings. The values are those of the pair with the highest work of separation less the cost of its two cuts, which is the potential's less what the bare slabs gain in DFT. Band edges are those of the unstrained bulk crystals in HSE06, plus any spin–orbit shift from r²SCAN in VASP, lined up by the atoms' potentials in each slab's middle, and followed to the interface along any field there.", "check_against_measurements": {"summary": "The barriers were compared with published measurements on 249 pairs, whatever face was measured and with a pair's two barriers related by its measured gap, and were 0.45 eV off for electrons and 0.53 for holes (root mean square), with the largest misses on wide gaps. Their differences between two substrates under one metal beat predicting none, though for electrons only narrowly without the gaps of over 5 eV, but those between two metals on one substrate didn't: they were 0.44 eV off against 0.38, though 70% of those measured at 0.2 eV or more had the right sign. The works were compared with those of 62 pairs, mostly from liquid drops on ceramics or glass and then raised by 28% (the median by which the solid metals' calculated surface energies exceed their liquids' measured surface tensions), and were 0.76 J/m² too high on average, most of all on nitrides, SiC and diamond, and their differences were worse than predicting none (1.04 against 0.54 J/m²). The dipole is unchecked. Where two metals' barriers were calculated to differ by 0.65 eV or more, the measured difference was typically a third of that, so a ranking of metals is the calculation's, and may not hold in real contacts. The 25 electron barriers that were calculated at 0.6 eV or less, with 1.5 eV or more for holes, were 0.5 eV too low on average. About a fifth of the library was added after this comparison: most of its magnets, ordered alloys and semimetals, every crystal of over 24 atoms, and those with Pr, Nd or a noble gas. Eleven electron barriers with those metals, seven of them Cr's, were then 0.77 eV off, or 0.43 without Cr on BN, which was 2.2 eV too low. Three more were stopped unfinished.", "properties": {"electron barrier": {"bar": "missed, with an error in a change of substrate of 0.63 eV, against a bar of 0.40 and 1.31 for predicting no change", "least_change_taken_as_resolved": "0.65 eV"}, "hole barrier": {"bar": "missed, with an error in a change of substrate of 0.80 eV, against a bar of 0.40 and 1.71 for predicting no change", "least_change_taken_as_resolved": "0.8 eV"}}, "failed": {"a barrier's change between two metals on one substrate": "an error of 0.44 eV, against a bar of 0.40 and 0.38 for predicting no change", "work of separation": "an error in a change of 1.04 J/m², against a bar of 0.45 and 0.54 for predicting no change"}}, "known_limit": "Against measurements of liquid metals on crystals with a gap, this method's works of separation did worse than predicting no change. They are those of ideal, clean faces, and can be many times the measured ones, above all on diamond, SiC and nitrides. Our DFT code often warns that a k-mesh, which is shifted off Γ, lacks the crystal's symmetry. For 107 bulk crystals with that warning, the HSE06 gaps were within 0.1 eV of VASP's. Its effect on the slabs is untested.", "warnings": ["Spin–orbit coupling may close or invert As₂Te₃'s gap, which these edges don't allow for, so they may be out by a few tenths of an eV.", "Nothing tests how far the two crystals would react in time, or whether this interface could be grown. Other faces, endings or oxygen contents can give very different values."], "caution": "Some of these results are doubtful; see the notes after them.", "substrate": {"formula": "As2Te3", "space_group": "C2/m", "lattice_lengths_A": [14.653, 4.022, 10.022], "face": "(100)", "cells_in_the_ending": 1, "outer_planes_before_relaxing": "Te, AsTe at 1.3 Å, AsTe at 2.6 Å", "on_the_relaxed_bare_face": "each element's outermost atom lies at a depth of 0.0 Å for Te and 1.2 Å for As", "hse06_gap_eV": 0.67, "r2scan_rvv10_gap_without_spin_orbit_coupling_eV": 0.57, "spin_orbit_coupling_included": true, "bare_ionisation_energy_eV": 4.88, "bare_electron_affinity_eV": 4.22}, "film": {"formula": "Hf", "space_group": "P6_3/mmc", "lattice_lengths_A": [3.183, 3.183, 5.022], "face": "(10-10)", "cells_in_the_ending": 1, "outer_planes_before_relaxing": "Hf, Hf at 0.9 Å, Hf at 2.8 Å", "note": "The lattice lengths are the unstrained crystal's, and the bare levels the strained film's.", "bare_work_function_eV": 4.03}, "fit": "5 cells of Hf(10-10) on 2 of As₂Te₃(100), with [2-423] along [010], in 80.6 Å² and 130 atoms; the film is strained by +2.5% and −1.6% in the plane and +0.2% along its normal", "values": {"electron_barrier_eV": 0.03, "hole_barrier_eV": 0.63, "work_of_separation_J_per_m2": 2.83, "shortest_distance_across_A": 2.61, "interface_dipole_eV": -0.22}, "standard_errors": {"electron_barrier_eV": 0.2, "hole_barrier_eV": 0.2, "interface_dipole_eV": 0.2}, "definitions": {"electron_barrier_eV": "The substrate's conduction edge less the Fermi level.", "hole_barrier_eV": "The Fermi level less the substrate's valence edge.", "work_of_separation_J_per_m2": "The energy to part the interface into two relaxed slabs, with the film still strained.", "shortest_distance_across_A": "The shortest distance between an atom of the substrate and one of the film.", "interface_dipole_eV": "How far joining raises the film's levels against the substrate's, from where a common vacuum level puts them.", "standard_errors": "Rough allowances for tied endings, a field in a slab, charge in r²SCAN's bands or a semimetal's gap on the k-mesh. They aren't statistical, and leave out the method's own error."}, "search": ["the learned potential PET-MAD, with D3's dispersion, relaxed 32 placings, and has a work of separation of 2.92 J/m² for this one", "As₂Te₃ ends, before relaxing and in one cell of its face, in Te, AsTe at 1.3 Å, AsTe at 2.6 Å", "Hf ends, before relaxing and in one cell of its face, in Hf, Hf at 0.9 Å, Hf at 2.8 Å"], "other_endings": [], "bonding": "shortest distance across 2.61 Å (Hf–As, the film's atom first); contacts within 1.17 times their covalent radii and 0.7 Å of both atoms' shortest: Hf–As 11.2 per nm² at 2.61–3.12 Å, Hf–Te 19.8 per nm² at 2.82–3.28 Å", "structure": {"cell_A": [[-8.043, 0.0, 0.0], [-4.022, -10.022, 0.0], [0.0, 0.0, 56.0]], "symbols": "Te As Te As Te Te As Te As Te Te As Te As Te Te As Te As Te Te As Te As Te Te As Te As Te Te As Te As Te Te As Te As Te Te As Te As Te Te As Te As Te Te As Te As Te Te As Te As Te Te As Te As Te Te As Te As Te Te As Te As Te Te As Te As Te Hf Hf Hf Hf Hf Hf Hf Hf Hf Hf Hf Hf Hf Hf Hf Hf Hf Hf Hf Hf Hf Hf Hf Hf Hf Hf Hf Hf Hf Hf Hf Hf Hf Hf Hf Hf Hf Hf Hf Hf Hf Hf Hf Hf Hf Hf Hf Hf Hf Hf", "substrate_atoms": 80, "positions_from_the_learned_potential_A": [[-6.03, -4.89, 6.98], [-8.04, -3.52, 8.18], [-4.03, -8.19, 8.39], [-6.04, -6.54, 9.52], [-6.04, -1.24, 9.82], [-4.02, -4.66, 10.54], [-8.05, -9.42, 10.85], [-6.04, -7.76, 11.97], [-6.03, -2.47, 12.15], [-8.04, -1.06, 13.35], [-4.02, -5.41, 14.34], [-6.03, -4.0, 15.55], [-6.03, -8.72, 15.73], [-4.02, -7.07, 16.84], [-4.02, -1.84, 17.11], [-6.03, -5.22, 17.89], [-6.03, -10.01, 18.16], [-4.02, -8.36, 19.27], [-4.02, -3.06, 19.45], [-6.03, -1.66, 20.66], [-6.03, -6.0, 21.65], [-8.04, -4.59, 22.85], [-4.02, -9.32, 23.03], [-6.03, -7.67, 24.14], [-6.03, -2.43, 24.41], [-4.02, -5.81, 25.2], [-8.04, -0.58, 25.47], [-6.03, -8.95, 26.58], [-6.03, -3.65, 26.75], [-8.04, -2.25, 27.96], [-4.02, -6.59, 28.95], [-6.06, -4.93, 29.59], [-5.93, -9.6, 30.33], [-4.09, -7.76, 31.4], [-3.85, -2.72, 31.98], [-5.92, -5.76, 32.16], [-5.9, -1.05, 32.5], [-3.96, -8.48, 35.28], [-5.07, -6.13, 34.93], [-7.17, -1.7, 35.78], [-2.01, -4.89, 6.98], [-4.02, -3.52, 8.18], [-8.05, -8.19, 8.39], [-10.06, -6.54, 9.52], [-2.02, -1.24, 9.82], [-8.05, -4.66, 10.54], [-4.03, -9.42, 10.85], [-10.06, -7.76, 11.97], [-2.01, -2.47, 12.15], [-4.02, -1.06, 13.35], [-8.04, -5.41, 14.34], [-2.01, -4.0, 15.55], [-10.05, -8.72, 15.73], [-8.04, -7.07, 16.84], [-8.04, -1.84, 17.11], [-10.05, -5.22, 17.89], [-10.05, -10.01, 18.16], [-8.04, -8.36, 19.27], [-8.04, -3.06, 19.45], [-2.01, -1.66, 20.66], [-10.05, -6.0, 21.65], [-4.02, -4.59, 22.85], [-8.04, -9.32, 23.03], [-10.05, -7.67, 24.14], [-2.01, -2.43, 24.41], [-8.04, -5.81, 25.2], [-4.02, -0.58, 25.47], [-10.05, -8.95, 26.58], [-2.01, -3.65, 26.75], [-4.02, -2.25, 27.96], [-8.04, -6.59, 28.95], [-10.04, -4.98, 29.93], [-9.93, -9.58, 30.31], [-8.03, -7.84, 31.46], [-7.89, -2.78, 31.99], [-9.93, -5.9, 32.37], [-1.83, -1.05, 32.53], [-7.8, -9.16, 34.64], [-8.6, -5.8, 35.87], [-3.44, -3.27, 35.59], [-6.66, -7.55, 49.02], [-6.26, -4.54, 48.13], [-7.86, -6.54, 46.37], [-7.46, -3.54, 45.41], [-6.66, -7.55, 43.6], [-6.25, -4.54, 42.66], [-7.93, -6.51, 41.11], [-7.29, -3.51, 39.78], [-6.42, -7.62, 36.82], [-6.24, -4.48, 36.84], [-5.85, -1.54, 49.02], [-9.47, -8.55, 48.13], [-7.06, -0.53, 46.37], [-10.68, -7.55, 45.41], [-5.85, -1.54, 43.6], [-9.47, -8.55, 42.66], [-7.09, -0.53, 40.84], [-10.72, -7.66, 39.65], [-5.77, -1.28, 38.3], [-9.51, -8.53, 36.86], [-9.07, -5.54, 49.02], [-8.67, -2.54, 48.13], [-2.23, -4.54, 46.37], [-1.83, -1.54, 45.41], [-9.07, -5.54, 43.6], [-8.67, -2.54, 42.66], [-2.2, -4.57, 40.75], [-1.93, -1.6, 39.8], [-8.46, -5.99, 38.48], [-9.1, -3.19, 37.23], [-4.25, -9.55, 49.02], [-3.84, -6.55, 48.13], [-5.45, -8.55, 46.37], [-5.05, -5.55, 45.41], [-4.24, -9.55, 43.6], [-3.84, -6.55, 42.66], [-5.38, -8.61, 40.86], [-5.38, -5.95, 39.41], [-4.42, -9.75, 38.0], [-3.22, -5.96, 36.88], [-3.44, -3.54, 49.02], [-3.04, -0.53, 48.13], [-4.64, -2.54, 46.37], [-8.27, -9.56, 45.41], [-3.44, -3.54, 43.6], [-3.04, -0.53, 42.66], [-4.65, -2.48, 41.0], [-7.95, -9.09, 39.41], [-3.82, -3.56, 38.47], [-3.11, -0.73, 37.0]], "relaxed_positions_A": [[-6.03, -4.89, 6.98], [-8.04, -3.52, 8.18], [-4.03, -8.19, 8.39], [-6.04, -6.54, 9.52], [-6.04, -1.24, 9.82], [-4.02, -4.66, 10.54], [-8.05, -9.42, 10.85], [-6.04, -7.76, 11.97], [-6.03, -2.47, 12.15], [-8.04, -1.06, 13.35], [-4.02, -5.41, 14.34], [-6.03, -4.0, 15.55], [-6.03, -8.72, 15.73], [-4.02, -7.07, 16.84], [-4.02, -1.84, 17.11], [-6.03, -5.22, 17.89], [-6.03, -10.01, 18.16], [-4.02, -8.36, 19.27], [-4.02, -3.06, 19.45], [-6.03, -1.66, 20.66], [-6.03, -6.0, 21.65], [-8.04, -4.59, 22.85], [-4.02, -9.32, 23.03], [-6.03, -7.67, 24.14], [-6.03, -2.43, 24.41], [-4.02, -5.81, 25.2], [-8.04, -0.58, 25.47], [-6.03, -8.95, 26.58], [-6.03, -3.65, 26.75], [-8.04, -2.25, 27.96], [-4.02, -6.59, 28.95], [-6.03, -4.97, 29.64], [-5.88, -9.5, 30.3], [-4.05, -7.71, 31.57], [-3.82, -2.61, 31.96], [-5.91, -5.77, 32.24], [-5.88, -0.96, 32.52], [-3.87, -8.51, 35.4], [-5.23, -6.25, 35.05], [-7.18, -1.75, 35.87], [-2.01, -4.89, 6.98], [-4.02, -3.52, 8.18], [-8.05, -8.19, 8.39], [-10.06, -6.54, 9.52], [-2.02, -1.24, 9.82], [-8.05, -4.66, 10.54], [-4.03, -9.42, 10.85], [-10.06, -7.76, 11.97], [-2.01, -2.47, 12.15], [-4.02, -1.06, 13.35], [-8.04, -5.41, 14.34], [-2.01, -4.0, 15.55], [-10.05, -8.72, 15.73], [-8.04, -7.07, 16.84], [-8.04, -1.84, 17.11], [-10.05, -5.22, 17.89], [-10.05, -10.01, 18.16], [-8.04, -8.36, 19.27], [-8.04, -3.06, 19.45], [-2.01, -1.66, 20.66], [-10.05, -6.0, 21.65], [-4.02, -4.59, 22.85], [-8.04, -9.32, 23.03], [-10.05, -7.67, 24.14], [-2.01, -2.43, 24.41], [-8.04, -5.81, 25.2], [-4.02, -0.58, 25.47], [-10.05, -8.95, 26.58], [-2.01, -3.65, 26.75], [-4.02, -2.25, 27.96], [-8.04, -6.59, 28.95], [-10.04, -5.0, 29.91], [-9.96, -9.5, 30.32], [-8.04, -7.79, 31.49], [-7.86, -2.72, 32.01], [-9.94, -5.91, 32.38], [-1.79, -0.94, 32.51], [-7.77, -9.19, 34.8], [-8.63, -5.79, 35.91], [-3.48, -3.32, 35.59], [-6.64, -7.57, 49.06], [-6.24, -4.56, 48.17], [-7.84, -6.56, 46.41], [-7.44, -3.56, 45.45], [-6.64, -7.57, 43.64], [-6.23, -4.56, 42.69], [-7.93, -6.54, 41.11], [-7.33, -3.53, 39.91], [-6.4, -7.67, 37.02], [-6.26, -4.49, 36.86], [-5.84, -1.56, 49.06], [-9.46, -8.57, 48.17], [-7.04, -0.55, 46.41], [-10.66, -7.57, 45.45], [-5.83, -1.56, 43.64], [-9.45, -8.57, 42.69], [-7.04, -0.52, 40.88], [-10.72, -7.63, 39.76], [-5.79, -1.39, 38.37], [-9.46, -8.51, 36.99], [-9.05, -5.56, 49.06], [-8.65, -2.56, 48.17], [-2.21, -4.56, 46.41], [-1.81, -1.56, 45.45], [-9.05, -5.56, 43.64], [-8.65, -2.56, 42.69], [-2.23, -4.58, 40.81], [-1.88, -1.62, 39.9], [-8.52, -5.95, 38.51], [-9.15, -3.19, 37.28], [-4.23, -9.57, 49.06], [-3.83, -6.57, 48.17], [-5.43, -8.57, 46.41], [-5.03, -5.57, 45.45], [-4.23, -9.57, 43.64], [-3.82, -6.57, 42.69], [-5.38, -8.62, 40.91], [-5.37, -5.89, 39.5], [-4.37, -9.78, 38.08], [-3.24, -5.98, 36.91], [-3.42, -3.56, 49.06], [-3.02, -0.55, 48.17], [-4.63, -2.56, 46.41], [-8.25, -9.58, 45.45], [-3.42, -3.56, 43.64], [-3.02, -0.55, 42.69], [-4.63, -2.45, 41.04], [-7.99, -9.2, 39.55], [-3.79, -3.55, 38.52], [-3.1, -0.81, 37.13]], "largest_force_eV_per_A": 0.068}, "notes_on_the_results": {"warnings": ["The Fermi level has reached r²SCAN's own conduction band, whose carriers hold it back, so the barriers are less sure. The edges are read just behind the relaxed atoms.", "The joined cell has rearranged, moving an atom of As in As₂Te₃ by 2.5 Å, and another search could end elsewhere.", "The crystals have begun to react or mix, and the values include that. These atoms have lost at least half of their shortest bonds to their own crystal, and are bonded to the other: 4 Te of As₂Te₃ (from As to Hf) and 1 As of As₂Te₃ (from Te to Hf)."]}, "run_times": ["structure search with the learned potential PET-MAD and D3 (130 atoms): 349 s on 16 vCPUs (AMD EPYC).", "r²SCAN+rVV10 potentials and edges of a bulk crystal in our DFT code (10 atoms): 6 s on 16 vCPUs (AMD EPYC).", "HSE06 band edges of a bulk crystal in our DFT code (10 atoms): 19 s on 16 vCPUs (AMD EPYC).", "r²SCAN+rVV10 relaxation of a slab in our DFT code, 3 runs (50 to 130 atoms): 66 to 531 s each on 16 vCPUs (AMD EPYC, Intel Xeon).", "r²SCAN+rVV10 single point of a slab in our DFT code, 3 runs (50 to 130 atoms): 112 to 768 s each on 16 vCPUs (AMD EPYC)."]}